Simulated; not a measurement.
{"formula": "Cs2TcH9", "space_group": "P-62m", "property": "band gap", "method": {"name": "HSE06, without phonons or spin–orbit coupling, but for the values that name the coupling", "program": "dft", "known_error": "In our tests on crystals other than halides to which it gave 4 to 6 eV, HSE06 missed 14 measured band gaps by 0.4 eV on average, nearly always too narrow, and 28 edges of absorption by as much, either way."}, "notes": ["HSE06's band edges were sought on its k-mesh, at points where the ground state's bands lie at or near their edges, and where its own levels pointed to a narrower gap. So a place that symmetry doesn't fix is usually taken from those bands, and is only rough.", "Coordinates of k are in the reciprocal axes of the conventional cell."], "values": {"band_gap_eV": 5.75, "gap_type": "indirect", "valence_top_at": "M", "conduction_bottom_at": "Γ", "least_direct_gap_eV": 5.82, "least_direct_gap_at": "near k = (0.37, 0, 0)", "band_gap_with_spin_orbit_eV": 5.71}, "structure": {"cell": {"a": 10.442, "c": 6.062}, "sites": [["Cs", "3f", 0.4101, 0, 0], ["Cs", "3g", 0.739, 0, 0.5], ["Tc", "1a", 0, 0, 0], ["Tc", "2d", "1/3", "2/3", 0.5], ["H", "3f", 0.8415, 0, 0], ["H", "6i", 0.1147, 0, 0.1938], ["H", "6k", 0.1599, 0.529, 0.5], ["H", "12l", 0.236, 0.6924, 0.3011]], "relaxed_in": "r²SCAN", "starting_structure": "a guess, made by putting other elements into another crystal's structure, and relaxing or resizing it with learned potentials"}, "ground_state": {"method": "r²SCAN", "program": "dft", "energy_above_hull_meV_per_atom": 0, "band_gap_eV": 5.05, "magnetic_order": "none"}, "notes_on_the_results": {"notes": ["The gap with spin–orbit coupling is HSE06's, less the 0.04 eV that the coupling takes from the gap in r²SCAN on this structure.", "The remaining notes are on the crystal's structure and ground state.", "The crystal's relaxation began in space group Pm with 36 atoms in the primitive cell, and ended within 0.03 Å of the higher symmetry of space group P-62m."]}, "run_times": {"this_property": ["HSE06 single point with band energies (36 atoms, 9 k-points, bands at 9 k-points): 52 s on 16 vCPUs (Intel Xeon).", "r²SCAN+SOC single point with band energies (36 atoms, 24 k-points, with a search for the band edges over many further k-points): 2.8 min on 16 vCPUs (Intel Xeon).", "Together these used 58 vCPU-minutes.", "Of these, the runs added for a study of the band edges with spin–orbit coupling (methods run: r²SCAN+SOC) used 44 vCPU-minutes.", "A calculation may also rest on runs that weren't added for it."]}}